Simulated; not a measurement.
{"property": "how strain changes a point defect's energies", "host": "θ-Al2O3", "formula": "Al2O3", "defect": "a vacancy of O paired with a vacancy of O", "symbol": "v_O–v_O", "method": "Plane-wave PAW DFT, in a supercell of 190 sites with one k-point away from Γ, Gaussian smearing of 0.01 eV and no symmetry, at 0 K and without vibrations, dispersion or spin–orbit coupling. Each charge starts from its own lowest site, structure and spin, which a search of many sites, rebonded shapes and random moves had found in r²SCAN and HSE06, without strain and with an older build. HSE06 relaxed the atoms to 0.005 eV/Å without strain, and to 0.01 at each strain of the series. DD-r²SCAN and r²SCAN each moved the atoms again, without strain. Each method has its own lattice and elastic constants, and its cutoff's middle is 510 eV in HSE06, 570 eV in DD-r²SCAN and 570 eV in r²SCAN. DD-r²SCAN is a dielectric-dependent global hybrid on r²SCAN, whose 33.2% of exact exchange is the inverse of r²SCAN's optical permittivity. Each relaxed cell was searched for lower electronic states, with an open shell's net spin held. A strained one starts from the unstrained structure and magnetic order, so another form may come lower under strain. Dipoles come from the stress less the perfect supercell's, averaged over the defect's own symmetry. Charged formation energies have Kumagai and Oba's correction, with r²SCAN's static permittivity and its slope in the strain. Their dipoles take the band edge's own slope, in place of the program's estimated offset.", "known_error": "Against measurements, and as a share of their mean size, HSE06 missed the volumes of 12 dopants in Si, Ge, GaAs and diamond by 20% on average, the pressure shifts of 16 levels in Si, Ge, GaAs and InP by 19%, and the traceless dipoles of 6 defects in Si and diamond by 26%, with every clear sign right. Most of those levels' shifts are largely the band's own. No other host was checked, and so no oxide or nitride.", "definitions": "Strain and stress are positive in tension. The conventional cell's a lies along x and its b in the plane of x and y, and tensors are listed as xx, yy, zz, yz, xz and xy. The elastic dipole is minus the formation energy's slope in the strain, with the atoms' chemical potentials fixed. The relaxation volume is that energy's slope in the pressure, where 1 Å³ is 6.24 meV/GPa. It's the crystal's change of volume at a fixed number of sites. An atom's listed neighbours are only its nearest, and may leave out bonds that are over about a tenth longer. So these volumes and the series leave out the new site that a vacancy's atom may take elsewhere, which its formation volume and enthalpy would include. A charged defect's values depend on where its electrons go, and have the Fermi level tied to the valence band's top unless they name the conduction band. Where a strain splits either edge, dipoles and slopes take its mean, while the series takes the highest valence state and the lowest conduction one. Under biaxial strain the crystal is a film on the named plane with a free face, and under uniaxial stress a bar along the named direction with free sides, both by linear elasticity. The values hold only for the printed form and its copies under the host's symmetry. Any form on an unlike site or along an unlike bond wasn't strained, though it can lie close in energy and have slopes of the other sign.", "notes": ["By the search it can also take the charge +4, at which it wasn't strained.", "All the methods share a supercell and k-point that needn't have the host's symmetry. Where an unpaired electron has nearly equal orbitals to choose from, that can pick one or turn the dipole."], "host_crystal": {"space_group": "C2/m", "a_b_c_Å": {"HSE06": [11.802, 2.908, 5.615], "DD-r²SCAN": [11.706, 2.886, 5.578], "r²SCAN": [11.809, 2.91, 5.621]}, "β_in_HSE06_degrees": 104.1, "volume_per_atom_Å3": {"HSE06": 9.35, "DD-r²SCAN": 9.14, "r²SCAN": 9.37}, "bulk_modulus_GPa": {"HSE06": 203, "DD-r²SCAN": 219, "r²SCAN": 203}, "elastic_constants_in_HSE06_GPa": {"C11": 295, "C12": 123, "C13": 148, "C15": -30, "C22": 427, "C23": 72, "C25": 16, "C33": 443, "C35": 16, "C44": 81, "C46": 23, "C55": 112, "C66": 132}, "band_gap_eV": {"HSE06": 6.6, "DD-r²SCAN": 8.9, "r²SCAN": 5.57}, "gap_under_pressure_meV_per_GPa": {"HSE06": 45.4, "DD-r²SCAN": 45.2, "r²SCAN": 44.9}, "dipole_to_add_per_unit_charge_for_the_conduction_band_in_HSE06_eV": [8.7, 9.1, 10.5, 0.0, -1.7, 0.0]}, "states": [{"charge": 2, "net_spin_μB": 0, "structure_in_HSE06": {"point_group_within_0.1_Å": "1", "in_words": "A site of O, which in the perfect crystal has 3 neighbours at a mean 1.83 Å, is empty, with 2 Al at 2.16 Å and 1 Al at 2.44 Å from its middle. A site of O, which in the perfect crystal has 3 neighbours at a mean 1.79 Å, is empty, with 1 Al at 1.40 Å, 1 Al at 1.68 Å and 1 Al at 2.06 Å from its middle. The host's other largest moves are Al by 0.73 Å.", "nearest_atoms_Å": ["Al 0.00 -0.45 1.33", "Al -0.30 2.06 0.66", "Al 2.70 0.74 1.33", "Al -0.30 0.92 -2.34", "Al -0.29 -2.37 -2.35"]}, "elastic_dipole_eV": {"HSE06": [2.0, -2.0, 6.9, -1.1, 1.8, 0.3], "DD-r²SCAN": [2.3, -1.9, 7.0, -1.2, 1.8, 0.3], "r²SCAN": [1.7, -1.8, 7.0, -1.0, 1.5, 0.2]}, "relaxation_volume_Å3": {"HSE06": 1.7, "DD-r²SCAN": 1.7, "r²SCAN": 1.6}, "relaxation_volume_with_the_Fermi_level_at_the_conduction_band_Å3": {"HSE06": 16.2, "DD-r²SCAN": 16.1, "r²SCAN": 16.0}, "slopes_of_the_formation_energy": {"meV_per_%_of_biaxial_strain": {"(0 0 1)": {"HSE06": 32, "DD-r²SCAN": 29, "r²SCAN": 33}}, "meV_per_%_of_strain_under_uniaxial_stress": {"[1 0 0]": {"HSE06": -10, "DD-r²SCAN": -12, "r²SCAN": -6}}}}, {"charge": 0, "net_spin_μB": 0, "structure_in_HSE06": {"point_group_within_0.1_Å": "2/m", "in_words": "A site of O, which in the perfect crystal has 3 neighbours at a mean 1.79 Å, is empty, with 2 Al at 1.58 to 1.59 Å and 1 Al at 1.95 Å from its middle. A site of O, which in the perfect crystal has 3 neighbours at a mean 1.79 Å, is empty, with 2 Al at 1.59 Å and 1 Al at 1.95 Å from its middle.", "nearest_atoms_Å": ["Al -1.28 1.30 1.14", "Al 1.27 1.30 -1.14", "Al 1.27 -1.30 -1.14", "Al -1.28 -1.30 1.14", "Al -1.51 0.00 -1.75", "Al 1.50 0.00 1.75"]}, "elastic_dipole_eV": {"HSE06": [-1.3, -12.1, -2.9, 0.0, 0.6, 0.0], "DD-r²SCAN": [-1.5, -12.5, -2.7, 0.0, 0.6, 0.0], "r²SCAN": [-1.4, -12.1, -2.5, 0.0, 0.5, 0.0]}, "relaxation_volume_Å3": {"HSE06": -3.9, "DD-r²SCAN": -3.8, "r²SCAN": -3.9}, "slopes_of_the_formation_energy": {"meV_per_%_of_biaxial_strain": {"(0 0 1)": {"HSE06": 118, "DD-r²SCAN": 125, "r²SCAN": 121}}, "meV_per_%_of_strain_under_uniaxial_stress": {"[1 0 0]": {"HSE06": -29, "DD-r²SCAN": -27, "r²SCAN": -25}}}}, {"charge": -1, "net_spin_μB": 1, "structure_in_HSE06": {"point_group_within_0.04_Å": "1", "in_words": "A site of O, which in the perfect crystal has 3 neighbours at a mean 1.79 Å, is empty, with 1 Al at 1.47 Å, 1 Al at 1.65 Å and 1 Al at 1.84 Å from its middle. A site of O, which in the perfect crystal has 3 neighbours at a mean 1.83 Å, is empty, with 1 Al at 1.51 Å and 2 Al at 1.84 to 1.85 Å from its middle. The largest moments, in μB, are 0.17 on Al, 0.16 on Al, 0.13 on Al and 0.11 on Al.", "nearest_atoms_Å": ["Al -1.87 -0.48 0.14", "Al 0.74 -0.75 -1.87", "Al -2.06 2.03 0.10", "Al 0.76 -2.17 0.70", "Al 0.74 0.72 0.70"]}, "elastic_dipole_eV": {"HSE06": [0.1, -3.8, -2.1, -1.2, -2.3, -2.9], "DD-r²SCAN": [0.1, -3.8, -2.1, -1.3, -2.4, -3.1], "r²SCAN": [0.5, -3.7, -2.2, -1.1, -2.1, -2.7]}, "relaxation_volume_Å3": {"HSE06": -1.4, "DD-r²SCAN": -1.3, "r²SCAN": -1.3}, "relaxation_volume_with_the_Fermi_level_at_the_conduction_band_Å3": {"HSE06": -8.6, "DD-r²SCAN": -8.5, "r²SCAN": -8.4}, "slopes_of_the_formation_energy": {"meV_per_%_of_biaxial_strain": {"(0 0 1)": {"HSE06": 30, "DD-r²SCAN": 32, "r²SCAN": 26}}, "meV_per_%_of_strain_under_uniaxial_stress": {"[1 0 0]": {"HSE06": -9, "DD-r²SCAN": -8, "r²SCAN": -13}}}}], "levels": [{"transition": "(+2/0)", "notes": ["These charges' lowest forms are different centres, on unlike sites, along unlike axes or with their parts exchanged. So this level and its shifts hold only if the defect can move from one to the other."], "above_the_valence_band_eV": {"HSE06": 3.42, "DD-r²SCAN": 4.61, "r²SCAN": 2.58}, "growth_of_its_distance_from_the_valence_band_meV_per_GPa": {"HSE06": -17, "DD-r²SCAN": -17, "r²SCAN": -17}, "growth_of_its_distance_from_the_conduction_band_meV_per_GPa": {"HSE06": 63, "DD-r²SCAN": 62, "r²SCAN": 62}}, {"transition": "(0/-1)", "notes": ["These charges' lowest forms are different centres, on unlike sites, along unlike axes or with their parts exchanged. So this level and its shifts hold only if the defect can move from one to the other."], "above_the_valence_band_eV": {"HSE06": 6.38, "DD-r²SCAN": 7.67, "r²SCAN": 5.46}, "growth_of_its_distance_from_the_valence_band_meV_per_GPa": {"HSE06": 16, "DD-r²SCAN": 16, "r²SCAN": 16}, "growth_of_its_distance_from_the_conduction_band_meV_per_GPa": {"HSE06": 29, "DD-r²SCAN": 30, "r²SCAN": 28}}], "agreement_of_the_methods": "Each of the defect's volumes and slopes has 3 methods. Of the 15 that aren't close to zero, they agree on every sign, and their range is a median 6% of the largest size. They agree on the order of the charges' volumes.", "series_in_HSE06": {"hydrostatic_pressure": {"volume_change_%": [-1.5, 0.0, 1.5], "pressure_GPa": [3.14, 0.0, -2.96], "band_gap_eV": [6.74, 6.601, 6.464], "charge_+2": {"change_in_formation_energy_meV": [22, 0, -38], "the_same_at_the_conduction_band_meV": [301, 0, -312], "mean_distance_from_an_empty_site_of_O_to_its_neighbours_Å": [1.971, 1.982, 1.993]}, "charge_0": {"change_in_formation_energy_meV": [-83, 0, 67], "mean_distance_from_an_empty_site_of_O_to_its_neighbours_Å": [1.688, 1.707, 1.726]}, "charge_-1": {"change_in_formation_energy_meV": [-33, 0, 18], "mean_distance_from_an_empty_site_of_O_to_its_neighbours_Å": [1.679, 1.694, 1.709]}, "(+2/0)_between_different_centres_above_the_valence_band_eV": [3.369, 3.422, 3.474], "(0/-1)_between_different_centres_above_the_valence_band_eV": [6.426, 6.377, 6.328]}, "biaxial_strain_on_(0 0 1)": {"strain_%": [-2.0, -1.0, 0.0, 1.0, 2.0], "stress_GPa": [-8.42, -4.26, 0.0, 4.25, 8.42], "volume_change_per_unit_strain": 1.5, "band_gap_eV": [6.832, 6.719, 6.601, 6.475, 6.341], "rise_of_the_valence_top_beyond_its_mean_slope_meV": [-4, 0, 0, 0, -1], "charge_+2": {"change_in_formation_energy_meV": [-146, -51, 0, 17, 1], "the_same_at_the_conduction_band_meV": [317, 186, 0, -234, -518], "mean_distance_from_an_empty_site_of_O_to_its_neighbours_Å": [1.985, 1.979, 1.982, 1.988, 1.996]}, "charge_0": {"change_in_formation_energy_meV": [-264, -126, 0, 108, 193], "mean_distance_from_an_empty_site_of_O_to_its_neighbours_Å": [1.665, 1.685, 1.707, 1.73, 1.755]}, "charge_-1": {"change_in_formation_energy_meV": [-92, -40, 0, 20, 15], "mean_distance_from_an_empty_site_of_O_to_its_neighbours_Å": [1.672, 1.682, 1.694, 1.706, 1.721]}, "(+2/0)_between_different_centres_above_the_valence_band_eV": [3.363, 3.384, 3.422, 3.467, 3.518], "(0/-1)_between_different_centres_above_the_valence_band_eV": [6.549, 6.463, 6.377, 6.289, 6.199]}, "uniaxial_stress_along_[1 0 0]": {"strain_%": [-1.0, 0.0, 1.0], "stress_GPa": [-2.06, 0.0, 2.1], "volume_change_per_unit_strain": 0.44, "band_gap_eV": [6.627, 6.601, 6.574], "charge_+2": {"change_in_formation_energy_meV": [3, 0, -19], "the_same_at_the_conduction_band_meV": [56, 0, -72], "mean_distance_from_an_empty_site_of_O_to_its_neighbours_Å": [1.979, 1.982, 1.985]}, "charge_0": {"change_in_formation_energy_meV": [23, 0, -35], "mean_distance_from_an_empty_site_of_O_to_its_neighbours_Å": [1.692, 1.707, 1.723]}, "charge_-1": {"change_in_formation_energy_meV": [6, 0, -12], "mean_distance_from_an_empty_site_of_O_to_its_neighbours_Å": [1.69, 1.694, 1.698]}, "(+2/0)_between_different_centres_above_the_valence_band_eV": [3.431, 3.422, 3.414], "(0/-1)_between_different_centres_above_the_valence_band_eV": [6.36, 6.377, 6.4]}}, "run_times": ["HSE06 relaxation and search for lower states of the perfect supercell, in the DFT code (190 atoms): 25 s on one H200.", "HSE06 relaxation and search for lower states, in the DFT code, 3 runs (188 atoms): 25 to 42 s each on one H200.", "HSE06 relaxations and searches for lower states under strain of the perfect supercell, in the DFT code, 3 runs (190 atoms): 43 to 73 s each on one H200.", "HSE06 relaxations and searches for lower states under strain, in the DFT code, 3 runs (188 atoms): 164 to 166 s each on one H200.", "DD-r²SCAN relaxation and search for lower states of the perfect supercell, in the DFT code (190 atoms): 34 s on one H200.", "DD-r²SCAN relaxation and search for lower states, in the DFT code, 3 runs (188 atoms): 43 to 61 s each on one H200.", "r²SCAN relaxation and search for lower states of the perfect supercell, in the DFT code (190 atoms): 121 s on 8 vCPUs (AMD EPYC).", "r²SCAN relaxation and search for lower states, in the DFT code, 3 runs (188 atoms): 193 to 603 s each on 8 vCPUs (AMD EPYC)."]}